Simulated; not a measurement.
{"formula": "MgBr2·H2O", "space_group": "Pnma", "property": "effective masses", "method": {"name": "r²SCAN+rVV10 without spin–orbit coupling or phonons, as the bare bands' conductivity masses, averaged over each edge's carriers at 300 K", "program": "The DFT code and BoltzTraP2 26.3.1", "known_error": "In our tests against HSE06 with spin–orbit coupling, r²SCAN's mean masses were 8% off for the electrons of 12 semiconductors and 13% off for the holes of nine, which were mostly too light."}, "notes": ["A carrier's mass is the harmonic mean over directions.", "The distance to the next band is the least at one k-point, among the states within 0.1 eV of the edge.", "The remaining notes are on the crystal's structure and ground state.", "The gap in r²SCAN+rVV10 is typically 20 to 30% too narrow, by our tests."], "values": {"electron_mass_mₑ": 0.33, "electron_masses_by_direction_mₑ": {"along a": 0.32, "along b": 0.33, "along c": 0.35}, "electron_density_of_states_mass_mₑ": 0.32, "effective_density_of_conduction_states_at_300_K_per_cm3": 4.6e+18, "conduction_bottom_at": "Γ", "distance_to_the_next_conduction_band_eV": 1.2, "hole_mass_mₑ": 2.3, "hole_masses_by_direction_mₑ": {"along b": 0.94, "along c": 8.6, "along a": 8.7}, "hole_density_of_states_mass_mₑ": 3.8, "effective_density_of_valence_states_at_300_K_per_cm3": 1.9e+20, "valence_top_at": "Γ", "distance_to_the_next_valence_band_eV": 0.0}, "structure": {"cell": {"a": 9.255, "b": 3.833, "c": 11.665}, "sites": [["Mg", "4c", 0.1844, 0.25, 0.0247], ["O", "4c", 0.3266, 0.25, 0.1536], ["H", "4c", 0.3023, 0.25, 0.2348], ["H", "4c", 0.4311, 0.25, 0.1458], ["Br", "4c", 0.1784, 0.25, 0.4124], ["Br", "4c", 0.4711, 0.25, 0.6336]], "relaxed_in": "r²SCAN+rVV10", "starting_structure": "a guess, made by putting other elements into another crystal's structure, and relaxing or resizing it with learned potentials"}, "ground_state": {"method": "r²SCAN+rVV10", "program": "dft", "energy_above_hull_meV_per_atom": 0, "magnetic_order": "none"}, "run_times": {"this_property": ["r²SCAN+rVV10 single point with band energies, 6 runs (24 atoms, 24 k-points): from 10 s (bands at 36 k-points) to 30 s (bands at 320 k-points) on 16 vCPUs (AMD EPYC), summing to 1.9 min.", "BoltzTraP2, band interpolation and Boltzmann transport (24 atoms, 11 bands, 467 irreducible k-points): 16 s on 4 vCPUs (AMD EPYC).", "Together these used 32 vCPU-minutes."]}}